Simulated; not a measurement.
{"material": "I4₁md NbAs(001) on P4₂/nmc ZrO₂(001)", "family": "metals on semiconductors and insulators", "design": {"substrate": "ZrO2 P4_2/nmc", "film": "NbAs", "fit": 1}, "method": "One abrupt interface between two stoichiometric slabs in vacuum, at 0 K, with the film strained to the substrate. The bulk runs that line the slabs up are on that build too, but HSE06's edges are from an earlier one, and keep the places that they have there against the middle of r²SCAN+rVV10's gap. Indices are on the axes of each space group's standard setting. Each crystal was relaxed beforehand in r²SCAN+rVV10 in VASP. The learned potential PET-MAD ranked its faces and endings, and with D3 chose the arrangement, and but for magnetic metals and some other magnets set the film's thinning and inner displacements and each slab's far face, which DFT holds as they are. On earlier builds of our DFT code (PAW, 480 eV, dipole correction), r²SCAN+rVV10 first relaxed up to 6 Å on each side of the interface, and the same atoms of each slab alone, for up to three pairs of endings. The reported pair is the one that then had the highest work of separation less the cost of its two cuts, which is the potential's less what the bare slabs gain in DFT. The (001) of NbAs is cut with its metal outermost. Wherever its bare slab's outer plane isn't yet wholly of As, the method starts that slab again with its outer bilayer slid and turned over, so that each Nb lies over an atom of As in the next bilayer, and each As over one of Nb. The film is then joined to the substrate again. PET-MAD, with D3, tries 48 placings of the two relaxed slabs as rigid bodies, and r²SCAN+rVV10 relaxes the best. That cell ends 1.04 J/m² below the first, so it's reported, and its positions from the learned potential are that placing's. In the reported joined cell, NbAs's outer plane is wholly of As. The other bare slab is the search's own, and may not be its lowest. Band edges are those of the unstrained bulk crystals in HSE06, plus any spin–orbit shift, lined up by the atoms' potentials in each slab's middle, and followed to the interface along any field there. The spin–orbit shifts of ZrO₂ are from r²SCAN in VASP.", "check_against_measurements": {"summary": "The barriers were compared with published measurements on 249 pairs, whatever face was measured and with a pair's two barriers related by its measured gap, and were 0.45 eV off for electrons and 0.53 for holes (root mean square), with the largest misses on wide gaps. Their differences between two substrates under one metal beat predicting none, though for electrons only narrowly without the gaps of over 5 eV, but those between two metals on one substrate didn't: they were 0.44 eV off against 0.38, though 70% of those measured at 0.2 eV or more had the right sign. The works were compared with those of 62 pairs, mostly from liquid drops on ceramics or glass and then raised by 28% (the median by which the solid metals' calculated surface energies exceed their liquids' measured surface tensions), and were 0.76 J/m² too high on average, most of all on nitrides, SiC and diamond, and their differences were worse than predicting none (1.04 against 0.54 J/m²). The dipole is unchecked. Where two metals' barriers were calculated to differ by 0.65 eV or more, the measured difference was typically a third of that, so a ranking of metals is the calculation's, and may not hold in real contacts. The 25 electron barriers that were calculated at 0.6 eV or less, with 1.5 eV or more for holes, were 0.5 eV too low on average. About a fifth of the library was added after this comparison: most of its magnets, ordered alloys and semimetals, every crystal of over 24 atoms, and those with Pr, Nd or a noble gas. Eleven electron barriers with those metals, seven of them Cr's, were then 0.77 eV off, or 0.43 without Cr on BN, which was 2.2 eV too low. Three more were stopped unfinished.", "properties": {"electron barrier": {"bar": "missed, with an error in a change of substrate of 0.63 eV, against a bar of 0.40 and 1.31 for predicting no change", "least_change_taken_as_resolved": "0.65 eV"}, "hole barrier": {"bar": "missed, with an error in a change of substrate of 0.80 eV, against a bar of 0.40 and 1.71 for predicting no change", "least_change_taken_as_resolved": "0.8 eV"}}, "failed": {"a barrier's change between two metals on one substrate": "an error of 0.44 eV, against a bar of 0.40 and 0.38 for predicting no change", "work of separation": "an error in a change of 1.04 J/m², against a bar of 0.45 and 0.54 for predicting no change"}}, "known_limit": "Against measurements of liquid metals on crystals with a gap, this method's works of separation did worse than predicting no change. They are those of ideal, clean faces, and can be many times the measured ones, above all on diamond, SiC and nitrides.", "warnings": ["Nothing tests how far the two crystals would react in time, or whether this interface could be grown. Other faces, endings or oxygen contents can give very different values."], "caution": "Some of these results are doubtful; see the notes after them.", "substrate": {"formula": "ZrO2", "space_group": "P4_2/nmc", "lattice_lengths_A": [3.596, 3.596, 5.201], "face": "(001)", "cells_in_the_ending": 1, "outer_planes_before_relaxing": "O, Zr at 1.0 Å, O at 2.1 Å, O at 2.6 Å", "on_the_relaxed_bare_face": "each element's outermost atom lies at a depth of 0.0 Å for O and 0.9 Å for Zr", "hse06_gap_eV": 5.69, "r2scan_rvv10_gap_without_spin_orbit_coupling_eV": 4.58, "spin_orbit_coupling_included": true, "bare_ionisation_energy_eV": 8.87, "bare_electron_affinity_eV": 3.18}, "film": {"formula": "NbAs", "space_group": "I4_1md", "lattice_lengths_A": [3.454, 3.454, 11.718], "face": "(001)", "cells_in_the_ending": 1, "outer_planes_before_relaxing": "Nb, As at 1.0 Å, Nb at 2.9 Å", "on_the_relaxed_bare_face": "each element's outermost atom lies at a depth of 0.0 Å for As and 0.9 Å for Nb", "note": "The lattice lengths are the unstrained crystal's, and the bare levels the strained film's.", "bare_work_function_eV": 4.56}, "fit": "1 cell of NbAs(001) on 1 of ZrO₂(001), with [100] along [100], in 12.9 Å² and 29 atoms; the film is strained by +4.1% and +4.1% in the plane and −3.2% along its normal", "values": {"electron_barrier_eV": 1.37, "hole_barrier_eV": 4.32, "work_of_separation_J_per_m2": 1.75, "shortest_distance_across_A": 2.21, "interface_dipole_eV": 0.01}, "standard_errors": {}, "definitions": {"electron_barrier_eV": "The substrate's conduction edge less the Fermi level.", "hole_barrier_eV": "The Fermi level less the substrate's valence edge.", "work_of_separation_J_per_m2": "The energy to part the interface into two relaxed slabs, with the film still strained.", "shortest_distance_across_A": "The shortest distance between an atom of the substrate and one of the film.", "interface_dipole_eV": "How far joining raises the film's levels against the substrate's, from where a common vacuum level puts them."}, "search": ["the learned potential PET-MAD, with D3's dispersion, relaxed 32 placings, and has a work of separation of 2.47 J/m² for the first joined cell, against its own bare slabs", "ZrO₂ ends, before relaxing and in one cell of its face, in O, Zr at 1.0 Å, O at 2.1 Å, O at 2.6 Å", "NbAs ends, before relaxing and in one cell of its face, in Nb, As at 1.0 Å, Nb at 2.9 Å"], "other_endings": [], "bonding": "shortest distance across 2.21 Å (Nb–O, the film's atom first); contacts within 1.17 times their covalent radii and 0.7 Å of both atoms' shortest: Nb–O 7.7 per nm² at 2.21 Å, As–Zr 15.5 per nm² at 3.08 Å", "structure": {"cell_A": [[3.596, 0.0, 0.0], [0.0, 3.596, 0.0], [0.0, 0.0, 43.2]], "symbols": "O Zr O O Zr O O Zr O O Zr O O Zr O O Zr O O Zr O As Nb As Nb As Nb As Nb", "substrate_atoms": 21, "positions_from_the_learned_potential_A": [[1.78, 0.01, 7.46], [1.78, 1.8, 8.41], [3.58, 1.81, 9.35], [1.78, 0.01, 10.08], [3.58, 0.0, 11.05], [3.59, 1.8, 12.06], [1.8, 0.0, 12.66], [1.8, 1.8, 13.67], [0.0, 1.8, 14.71], [1.8, 0.0, 15.23], [0.0, 0.0, 16.27], [0.0, 1.8, 17.31], [1.8, 0.0, 17.83], [1.8, 1.8, 18.87], [3.59, 1.8, 19.89], [1.8, 3.59, 20.48], [3.59, 3.59, 21.49], [3.58, 1.8, 22.46], [1.79, 3.59, 23.19], [1.8, 1.8, 24.13], [3.59, 1.8, 25.07], [1.8, 3.6, 35.74], [0.01, 1.8, 34.85], [1.8, 1.8, 32.89], [0.01, 0.01, 31.97], [0.01, 1.8, 30.07], [1.8, 0.01, 29.2], [1.8, 0.0, 26.46], [0.0, 1.8, 27.38]], "relaxed_positions_A": [[1.78, 0.01, 7.46], [1.78, 1.8, 8.41], [3.58, 1.81, 9.35], [1.78, 0.01, 10.08], [3.58, 0.0, 11.05], [3.59, 1.8, 12.06], [1.8, 0.0, 12.66], [1.8, 1.8, 13.67], [0.0, 1.8, 14.71], [1.8, 0.0, 15.23], [0.0, 0.0, 16.27], [0.0, 1.8, 17.31], [1.8, 0.0, 17.83], [1.8, 1.8, 18.87], [3.6, 1.8, 19.9], [1.8, 3.6, 20.46], [3.6, 3.6, 21.48], [3.59, 1.8, 22.48], [1.8, 3.6, 23.13], [1.8, 1.8, 24.09], [3.6, 1.8, 25.04], [1.8, 3.59, 35.69], [0.0, 1.8, 34.81], [1.8, 1.8, 32.85], [0.0, 0.0, 31.93], [0.0, 1.8, 30.02], [1.8, 0.0, 29.19], [1.8, 0.0, 26.59], [-0.0, 1.8, 27.25]], "largest_force_eV_per_A": 0.073}, "notes_on_the_results": {"warnings": ["The joined cell has rearranged, moving an atom of Nb in NbAs by 2.0 Å, and another search could end elsewhere.", "Alone, the slab of NbAs has rearranged, moving an atom of Nb by 2.1 Å, much as in the joined cell. Its bare levels are that slab's, and the work is measured against it.", "The new slab is one more start, and not a search of the face's reconstructions, and the second joined cell is one more placing. A lower joined cell would have a higher work, and could have another line-up and dipole. The comparison with measurements had each search's own bare slabs and joined cell, so it doesn't test a work that is found this way."]}, "run_times": ["structure search with the learned potential PET-MAD and D3 (29 atoms): 77 s on 16 vCPUs (AMD EPYC).", "r²SCAN+rVV10 potentials and edges of a bulk crystal in our DFT code (6 atoms): 4 s on 16 vCPUs (AMD EPYC).", "HSE06 band edges of a bulk crystal in our DFT code (6 atoms): 6 s on 16 vCPUs (AMD EPYC).", "r²SCAN+rVV10 relaxation of a slab in our DFT code, 3 runs (8 to 29 atoms): 29 to 205 s each on 16 vCPUs (AMD EPYC, Intel Xeon).", "r²SCAN+rVV10 single point of a slab in our DFT code, 3 runs (8 to 29 atoms): 15 to 79 s each on 16 vCPUs (Intel Xeon).", "r²SCAN+rVV10 single point of a slab in our DFT code, 5 runs (8 to 29 atoms): 14 to 111 s each on 8 vCPUs (AMD EPYC, Intel Xeon).", "potentials and band edges of a bulk crystal in our DFT code, in r²SCAN+rVV10 (6 atoms): 7 s on 16 vCPUs (AMD EPYC).", "r²SCAN+rVV10 relaxation of a slab in our DFT code, 2 runs (8 to 29 atoms): 23 to 179 s each on 8 vCPUs (AMD EPYC, Intel Xeon).", "search of a film's placings with the learned potential PET-MAD and D3 (29 atoms): 37 s on 16 vCPUs (Intel Xeon).", "HSE06 band edges of ZrO₂, at listed points and over the zone, in our DFT code (6 atoms): 6 s on 16 vCPUs (Intel Xeon)."]}